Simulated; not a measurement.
{"material": "SiO₂ on Si(110), graded model", "what": "A dielectric film's permittivity, and the inverse capacitance of its ideal interface, calculated in r²SCAN+rVV10", "check_against_measurements": "Neither the interface capacitance nor the permittivity was checked against measurements on such a channel. On six capacitors the same method's interface capacitance failed its check, doing worse than guessing. So it is only this model interface's, and shouldn't be taken for a real device's.", "starting_cell": "The slab has 30 Å of Si(110), at r²SCAN's lattice constant (a = 5.444 Å), under 16 Å of SiO₂. The oxide is one small network of SiO₄ tetrahedra, of about 2.3 g/cm³ on average, which stands in for the glass but repeats with the cell. The middle of its widest cage is about 2.9 Å from the nearest atom. No bond dangles, and hydrogen closes both outer faces. The cell has six Si atoms that bond both to O and to the semiconductor. They lie over 1.9 Å of height, and of them four have one O neighbour and two have three O neighbours. Three O atoms each bridge two of them. It is from 176 networks that were annealed by switching bonds under a model of springs. Of the denser ones with this bonding, the learned potential PET-MAD picked and annealed four of low energy, and r²SCAN's energies chose among those. A real interface has many local structures, and this is only one. It was relaxed in r²SCAN with its top free. Two dozen coolings of 3 ps with PET-MAD, which began at 700 to 1900 K, all returned to it. Those r²SCAN runs were in the DFT code. The runs that made it aren't among those below.", "relaxation": "r²SCAN+rVV10 in the DFT code relaxed that cell again, to 0.01 eV/Å, on r²SCAN's lattice, at which it leaves the channel in slight tension (about 0.6% in Ge), with no spin and with only its lowest 3 Å held. No atom moved more than 0.33 Å. It wasn't searched for unstable modes.", "warnings": ["The channel is only about 2 to 3 nm thick, so it is a quantum well and not a wafer's inversion layer. The inverse capacitance includes the carriers' depth in it, and so depends on its thickness, on their sign and density, and on whether the interface holds them. In many such cells they spread through the whole well.", "The k-mesh is too coarse to resolve the subbands away from Γ, or any other valleys, and there is no spin–orbit coupling. Neither effect was tested.", "So small a cell of a glass gives only rough values."], "definitions": "The permittivity is along the film's normal. For a film of thickness t, 1/C per area is t/(ε ε₀) plus this one interface's inverse capacitance, and a capacitor's other interface adds its own. t counts from an arbitrary plane between the two sides, at the height 37.81 Å in the structure below, and each Å by which that plane is moved into the film adds 11.29/ε m²/F. A negative value only means that the film acts thinner than t. The added oxide thickness is the same quantity in Å of SiO₂. The channel's quantum capacitance is left out, and is a further term in series, which can be far larger.", "with_relaxed_ions": {"method": "r²SCAN+rVV10, on 4×3 k-points with 0.026 eV of Fermi–Dirac smearing. A charged sheet over the film draws in 3×10¹² holes per cm², and the values come from a straight line through the potential's change in the film. The ions relax in its field, at 0 K, with the film free along its normal and in shear but clamped in its plane. Constant forces cancel those that the first relaxation left.", "program": "The DFT code (PAW, 500 eV)", "known_error": "The inverse capacitance depends on the model by several m²/F. Two of CaF₂ on Si(111), with 20 and 30 Å of Si, differ by 3.2. Four of SiO₂ on Si(001), with different bonding, were nearly 5 apart in a trial, which missed our bar of 2.9. The permittivity's error is unknown here. In thicker, unstrained crystalline films on metals it was a median of 4% from measurements, but four of five above 30 were 18 to 110% too high.", "warnings": ["Some of these results are doubtful; see the notes after them."], "why_null": "The film is too thin or uneven for one permittivity, which varies by 7% in its middle. The inverse capacitance's own estimated error is 1.5 m²/F.", "errors_from_the_lines_bend_and_any_leak_alone": {"permittivity": 0.3, "inverse_capacitance_m2_per_F": 2.0}, "static_permittivity": null, "inverse_interface_capacitance_m2_per_F": null, "added_oxide_thickness_A": null, "notes_on_the_results": {"warnings": ["The gate stack's results may be inaccurate because the permittivity varies by 6.7% near the middle of the film. Use a thicker film of one material."]}}, "with_frozen_ions": {"method": "r²SCAN+rVV10, on 4×3 k-points with 0.026 eV of Fermi–Dirac smearing. A charged sheet over the film draws in 3×10¹² holes per cm², and the values come from a straight line through the potential's change in the film. The ions are frozen.", "program": "The DFT code (PAW, 500 eV)", "known_error": "The inverse capacitance depends on the model by several m²/F. Two of CaF₂ on Si(111), with 20 and 30 Å of Si, differ by 3.2. Four of SiO₂ on Si(001), with different bonding, were nearly 5 apart in a trial, which missed our bar of 2.9. The permittivity's error is unknown here. In thicker, unstrained crystalline films on metals it was 5% too high on average.", "warnings": ["Some of these results are doubtful; see the notes after them."], "why_null": "The film is too thin or uneven for one permittivity, which varies by 3% in its middle. The inverse capacitance's own estimated error is 1.4 m²/F.", "errors_from_the_lines_bend_and_any_leak_alone": {"permittivity": 0.08, "inverse_capacitance_m2_per_F": 1.0}, "electronic_permittivity": null, "inverse_interface_capacitance_m2_per_F": null, "added_oxide_thickness_A": null, "notes_on_the_results": {"warnings": ["The gate stack's results may be inaccurate because the permittivity varies by 3.4% near the middle of the film. Use a thicker film of one material."]}}, "structure": {"about": "As relaxed above.", "cell_in_the_plane_A": [[6.668, 0.0], [0.0, 9.43]], "symbols": "Si Si Si Si Si Si Si Si Si Si Si Si Si Si Si Si Si Si Si Si Si Si Si Si Si Si Si Si Si Si Si Si Si Si Si Si Si Si Si Si Si Si Si Si Si Si Si Si Si Si Si Si Si Si Si Si Si Si Si Si Si Si Si Si Si Si Si Si Si Si Si Si Si Si Si Si Si Si Si Si Si Si Si Si Si Si Si Si Si Si Si Si Si Si Si Si H H H H H H Si Si Si Si Si Si Si Si Si Si Si Si Si Si Si Si Si Si Si Si Si Si Si H H H H O O O O O O O O O O O O O O O O O O O O O O O O O O O O O O O O O O O O O O O O O O O O O", "positions_A": "0.58 1.44 47.96; 3.54 3.31 53.04; 2.37 8.63 47.56; 4.37 9.12 45.22; 5.30 6.28 39.57; 2.18 5.58 36.49; 3.29 2.41 34.58; 5.57 3.13 34.64; 3.37 0.03 34.52; 1.11 6.26 34.53; 5.54 5.53 34.71; 1.17 8.61 34.57; 2.22 3.15 32.63; 4.45 6.28 32.73; 4.48 8.64 32.64; 2.23 5.49 32.63; 0.03 0.02 32.68; 6.66 2.38 32.68; 5.56 5.51 30.78; 5.56 3.15 30.75; 1.13 8.66 30.75; 1.12 6.30 30.74; 3.36 9.42 30.73; 3.35 2.35 30.73; 4.45 6.29 28.85; 4.46 8.64 28.81; 0.01 9.44 28.83; 2.23 3.15 28.82; 2.23 5.51 28.82; 6.68 2.36 28.83; 3.34 2.36 26.90; 5.56 3.15 26.91; 3.34 9.43 26.90; 1.12 6.29 26.90; 5.56 5.50 26.92; 1.12 8.65 26.91; 2.23 3.15 24.98; 4.45 6.29 24.99; 4.46 8.65 24.98; 2.23 5.50 24.98; 6.68 9.43 24.99; 6.68 2.36 24.99; 5.56 5.50 23.07; 5.56 3.15 23.06; 1.12 8.65 23.06; 1.12 6.29 23.06; 3.34 9.43 23.06; 3.34 2.36 23.06; 4.45 6.29 21.15; 4.45 8.65 21.14; 6.67 9.43 21.14; 2.23 3.15 21.14; 2.23 5.50 21.14; 6.67 2.36 21.14; 3.34 2.36 19.22; 5.56 3.15 19.22; 3.34 9.43 19.22; 1.12 6.29 19.22; 5.56 5.50 19.23; 1.12 8.65 19.22; 2.23 3.15 17.30; 4.45 6.29 17.30; 4.45 8.64 17.30; 2.23 5.50 17.30; 6.67 9.43 17.30; 6.67 2.36 17.30; 5.56 5.50 15.38; 5.56 3.14 15.38; 1.12 8.64 15.38; 1.11 6.29 15.38; 3.34 9.43 15.38; 3.34 2.36 15.38; 4.45 6.29 13.46; 4.45 8.64 13.46; 6.67 9.43 13.46; 2.22 3.14 13.46; 2.23 5.50 13.46; 6.67 2.36 13.46; 3.34 2.36 11.54; 5.56 3.14 11.54; 3.33 9.43 11.54; 1.11 6.29 11.54; 5.56 5.50 11.54; 1.11 8.64 11.54; 2.22 3.14 9.62; 4.44 6.29 9.62; 4.45 8.64 9.62; 2.23 5.50 9.62; 6.67 9.43 9.62; 0.00 2.36 9.62; 5.56 5.50 7.71; 5.56 3.14 7.71; 1.11 8.64 7.71; 1.11 6.29 7.71; 3.33 0.00 7.71; 3.33 2.36 7.71; 4.86 6.00 6.50; 6.26 2.65 6.50; 0.41 9.14 6.50; 1.81 5.79 6.50; 4.03 8.93 6.50; 2.63 2.85 6.50; 6.43 1.84 45.03; 0.26 4.38 48.59; 2.35 7.73 43.33; 0.94 7.79 38.36; 4.36 6.42 36.63; 4.52 8.83 36.47; 3.59 4.90 43.89; 5.71 4.02 41.71; 1.61 2.78 42.92; 2.23 3.18 36.59; 0.16 9.26 36.59; 5.88 0.63 50.35; 6.65 2.22 36.59; 3.77 1.76 40.88; 3.11 8.28 40.50; 1.13 1.75 52.44; 0.33 7.48 45.47; 0.34 7.41 51.48; 2.49 6.36 49.55; 5.76 4.81 45.85; 5.04 5.06 50.86; 3.75 0.48 52.41; 3.90 2.09 37.89; 0.41 1.68 53.72; 3.45 4.01 54.32; 4.26 8.71 53.08; 0.53 7.84 52.87; 2.13 0.46 52.31; 5.02 1.10 44.76; 0.98 2.97 48.24; 2.05 3.10 52.39; 5.91 1.08 48.80; 5.85 4.77 47.46; 6.10 4.24 49.96; 3.88 0.47 37.58; 2.63 3.61 43.88; 5.75 4.97 40.40; 2.69 6.17 43.49; 0.37 1.20 46.38; 1.43 5.48 48.69; 6.53 8.59 50.49; 1.76 0.44 48.40; 5.82 6.31 51.51; 5.07 2.54 41.43; 6.44 7.42 39.45; 0.08 1.69 51.22; 3.79 5.51 49.95; 0.17 5.88 45.31; 2.47 2.00 41.82; 3.43 9.26 46.52; 2.16 8.45 39.19; 6.18 3.40 45.22; 4.24 5.13 45.36; 4.50 4.12 52.05; 5.52 8.08 45.65; 1.74 6.83 50.91; 5.46 2.59 37.72; 0.98 8.06 44.12; 3.56 8.60 43.94; 4.04 6.98 40.32; 2.15 8.08 41.78; 1.23 7.82 46.75; 4.16 1.81 53.26; 4.81 4.75 42.83; 0.56 3.80 42.21; 4.03 0.17 40.74; 3.44 2.36 39.42; 3.00 7.60 48.63; 1.36 6.35 37.72; 4.91 5.81 38.07; 4.36 0.61 50.90; 0.81 1.68 43.81"}, "run_times": ["r²SCAN+rVV10 relaxation of the stack in the DFT code (174 atoms): 294 s on 32 vCPUs (AMD EPYC).", "r²SCAN+rVV10 gating of the stack with frozen ions in the DFT code (174 atoms): 568 s on 16 vCPUs (AMD EPYC).", "r²SCAN+rVV10 gating of the stack with relaxed ions in the DFT code (174 atoms): 1,625 s on 32 vCPUs (AMD EPYC)."]}